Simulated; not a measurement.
{"subject": "Diffusion of O in place of N, with one N vacancy, along the Σ7 (21-30) twin boundary of TaN (WC type)", "series": ["Vacancies, alone or with a guest, diffusing along the Σ7 (21-30) twin boundary of TaN (WC type), in which the moving element changes", "Diffusion of O in place of N, with one N vacancy, along grain boundaries of TaN (WC type), in which the boundary changes"], "method": "Plane-wave PAW r²SCAN, at a cutoff of 540 eV, with no spin–orbit coupling, zero-point energy, tunnelling or entropy. The periodic cell has 208 sites and one defect, 9.7 Å from its images. Its size is fixed, as are the atoms at its second boundary, 13.0 Å away. The perfect crystal's cell has 128 sites, and meshes that are about as dense. The perfect crystal's lowest form was also relaxed in r²SCAN in a cell of 432 sites. That changes its lowest energy by -0.14 eV in r²SCAN, and the segregation energies count from there. PBEsol and RPBE take r²SCAN's change. The perfect crystal's barriers are still the smaller cell's. A learned potential proposed the defect's forms and the hops between them, some of several atoms at once, within about 4.5 Å of the boundary. An optimiser of ours then relaxed on r²SCAN's forces the forms that might be lowest, and the forms and saddles of the lowest routes, aiming at 0.03 eV/Å, on 4 k-points and with a Gaussian smearing of 0.25 eV. Those runs had no spin. It passed by those of the host's hops that the potential, corrected by the case's DFT results, put about 0.3 eV or more under their route's top. Hops in which atoms pass from site to site in a ring round the cell were left out. Each relaxed hop was traced from end to end, in steps that move no atom by more than about 1 Å, so a short one may have no points but its ends and its top. No frequencies were calculated. Each energy is a single point on 23 k-points, with a search for lower electronic states, extrapolated from a smearing of 0.15 eV. There the program solves a few k-points and interpolates to the rest, and the search's trials take a coarser mesh. The other methods are such single points on r²SCAN's deciding structures, on 23 k-points, scaled to their own volume of TaN: PBEsol (510 eV, lengths × 0.9954) and RPBE (510 eV, lengths × 1.0098). Lengths, charges and moments are r²SCAN's. A route is a chain of hops that carries O on without end, at least partly along the named direction, and its migration barrier is its highest point over that defect's lowest form. A guest and its vacancy or extra atom travel together, within about half the cell's width, so routes on which they part are left out. Of the host's atoms only N was sent from site to site, so forms and routes with antisites weren't sought, though any that turned up count. They could raise or lower the barrier. Each migration barrier counts from the lowest state in its own cell, so where the boundary binds the mover it can have a higher one than the crystal and still carry more.", "known_errors": "In random cases without a gap, a second search, twice as hard and on another potential, changed the easiest direction's value by 0.03 eV on average (2% of the mean value), and by over 0.1 eV in 4 of 32, and the other direction's by 0.02 eV on average (1% of the mean value), and by over 0.1 eV in 3 of 32. In tests, mostly of metals' grain boundaries, a new search in a cell of about twice the area changed the easiest direction's value by 0.15 eV on average (8% of the mean value), and by over 0.1 eV in 7 of 12, and the other direction's by 0.13 eV on average (6% of the mean value), and by over 0.1 eV in 3 of 11. One ordered boundary or interface at 0 K isn't a real one, which is more disordered and has many routes. ", "lab_check": "Too few measurements could be compared to pass or fail our migration barriers in conducting compounds. The mean error of r²SCAN was 1.56 eV for 3 loosely measured activation energies of guests in films of TiN (205% of their size, with all of ours too high). Such measurements disagree widely, and a film may have open gaps between its grains.", "clean_boundary": {"method": "r²SCAN", "crystal": "WC type", "sigma": 7, "disorientation_deg": 38.21, "energy_J_m2": 2.008, "excess_volume_A": 0.55, "work_of_separation_J_m2": 4.87, "roomiest_hole_radius_A": 2.34, "roomiest_hole_radius_in_the_bulk_A": 1.84, "repeat_in_coincidence_cells": 1, "found_by": "A search of 1,916 trials on interatomic potentials, ranked by the learned PET-MAD, varied the grains' slide, the boundary's number of atoms and its repeat, at the crystal's composition. r²SCAN relaxed the lowest candidates, and this is the lowest of those that ended soundly, or the simplest that ties with it. Another form lies within 3% of its energy.", "parted_faces": "That work of separation is to the faces that its cut leaves. "}, "in_the_perfect_crystal": [{"defect": "O in place of N, with one N vacancy", "searched": {"PET-MAD": {"starts": 41, "forms": 11, "paths": 71}, "r²SCAN": {"forms": 9, "paths": 2, "further_tops_looked_at": 2}}, "forms": [{"form": "A", "O": {"neighbours_A": {"Ta": [2.23, 2.23, 2.23, 2.27, 2.27, 2.27]}, "next_atom_beyond_those_A": 2.86, "Voronoi_volume_A3": 11.0, "from_the_nearest_N_site_A": 0.03, "Bader_charge_e": -1.34, "moment_muB": 0.0}, "emptiest_N_site_before_it_was_emptied": {"neighbours_A": {"Ta": [2.23, 2.23, 2.23, 2.23, 2.23, 2.23]}, "next_atom_beyond_those_A": 2.88, "Voronoi_volume_A3": 10.8}, "nearest_atom_to_that_site_now_A": 2.23, "O_to_that_A": 2.91, "over_the_lowest_form_eV": {"r²SCAN": 0.0}}, {"form": "B", "O": {"neighbours_A": {"Ta": [2.24, 2.24, 2.25, 2.25, 2.26, 2.27]}, "next_atom_beyond_those_A": 2.87, "Voronoi_volume_A3": 11.0, "from_the_nearest_N_site_A": 0.01, "Bader_charge_e": -1.33, "moment_muB": 0.01}, "emptiest_N_site_before_it_was_emptied": {"neighbours_A": {"Ta": [2.23, 2.23, 2.23, 2.23, 2.23, 2.23]}, "next_atom_beyond_those_A": 2.88, "Voronoi_volume_A3": 10.8}, "nearest_atom_to_that_site_now_A": 2.21, "O_to_that_A": 4.13, "over_the_lowest_form_eV": {"r²SCAN": 0.02}}, {"form": "C", "O": {"neighbours_A": {"Ta": [2.24, 2.24, 2.25, 2.25, 2.26, 2.26]}, "next_atom_beyond_those_A": 2.89, "Voronoi_volume_A3": 11.2, "from_the_nearest_N_site_A": 0.01, "Bader_charge_e": -1.34, "moment_muB": 0.01}, "emptiest_N_site_before_it_was_emptied": {"neighbours_A": {"Ta": [2.23, 2.23, 2.23, 2.23, 2.23, 2.23]}, "next_atom_beyond_those_A": 2.88, "Voronoi_volume_A3": 10.8}, "nearest_atom_to_that_site_now_A": 2.23, "O_to_that_A": 2.95, "over_the_lowest_form_eV": {"r²SCAN": 0.07}}], "main_hops": [{"hop": 1, "between_forms": ["C", "C"], "atoms_that_move_A": [["O", 2.96]], "O_at_the_top": {"neighbours_A": {"Ta": [2.01, 2.01, 2.38, 2.39, 2.39, 2.39], "N": [2.24]}, "next_atom_beyond_those_A": 3.0, "Voronoi_volume_A3": 11.5, "Bader_charge_e": -1.39}, "top_over_its_two_ends_eV": {"r²SCAN": [3.2, 3.2]}, "top_over_the_lowest_form_eV": {"r²SCAN": 3.27}}, {"hop": 2, "between_forms": ["C", "C"], "atoms_that_move_A": [["N", 2.91]], "N_at_the_top": {"neighbours_A": {"Ta": [2.01, 2.01, 2.34, 2.34, 2.34, 2.34], "N": [2.24]}, "next_atom_beyond_those_A": 3.09, "Voronoi_volume_A3": 11.2, "Bader_charge_e": -1.72}, "top_over_its_two_ends_eV": {"r²SCAN": [4.0, 4.0]}, "top_over_the_lowest_form_eV": {"r²SCAN": 4.07}}], "lowest_route_in_any_direction": {"hops_in_a_repeat": 4, "repeat_A": 2.94, "highest_hop": 2, "migration_barrier_eV": {"r²SCAN": 4.07, "PBEsol": 3.66, "RPBE": 3.52}}}], "at_the_boundary": [{"defect": "O in place of N, with one N vacancy", "searched": {"PET-MAD": {"starts": 149, "forms": 246, "paths": 854}, "r²SCAN": {"forms": 43, "paths": 23, "further_tops_looked_at": 19}}, "forms": [{"form": "A", "O": {"height_A": 1.01, "neighbours_A": {"Ta": [2.13, 2.14, 2.21, 2.22, 2.26]}, "next_atom_beyond_those_A": 2.55, "Voronoi_volume_A3": 10.4, "from_the_nearest_N_site_A": 0.03, "Bader_charge_e": -1.33}, "emptiest_N_site_before_it_was_emptied": {"height_A": 0.99, "neighbours_A": {"Ta": [2.08, 2.08, 2.18, 2.18, 2.24]}, "next_atom_beyond_those_A": 2.6, "Voronoi_volume_A3": 10.3}, "nearest_atom_to_that_site_now_A": 2.1, "O_to_that_A": 2.87, "over_the_lowest_form_eV": {"r²SCAN": 0.0}}, {"form": "B", "O": {"height_A": 1.02, "neighbours_A": {"Ta": [2.16, 2.35, 2.39, 2.42, 2.51, 2.54], "N": [2.67, 2.69, 2.85, 2.86, 2.86, 2.87]}, "next_atom_beyond_those_A": 3.57, "Voronoi_volume_A3": 12.5, "from_the_nearest_N_site_A": 2.62, "Bader_charge_e": -1.36}, "emptiest_N_site_before_it_was_emptied": {"height_A": 0.99, "neighbours_A": {"Ta": [2.08, 2.08, 2.18, 2.18, 2.24]}, "next_atom_beyond_those_A": 2.6, "Voronoi_volume_A3": 10.3}, "nearest_atom_to_that_site_now_A": 2.07, "O_to_that_A": 3.52, "over_the_lowest_form_eV": {"r²SCAN": 0.51}}, {"form": "C", "O": {"height_A": 0.91, "neighbours_A": {"Ta": [2.09, 2.25, 2.3]}, "next_atom_beyond_those_A": 2.55, "Voronoi_volume_A3": 12.5, "from_the_nearest_N_site_A": 2.58, "Bader_charge_e": -1.36}, "emptiest_N_site_before_it_was_emptied": {"height_A": 0.99, "neighbours_A": {"Ta": [2.08, 2.08, 2.18, 2.18, 2.24]}, "next_atom_beyond_those_A": 2.6, "Voronoi_volume_A3": 10.3}, "nearest_atom_to_that_site_now_A": 2.04, "O_to_that_A": 3.31, "over_the_lowest_form_eV": {"r²SCAN": 1.35}}, {"form": "D", "O": {"height_A": 2.22, "neighbours_A": {"Ta": [2.05, 2.15, 2.15, 2.17, 2.17]}, "next_atom_beyond_those_A": 2.71, "Voronoi_volume_A3": 11.2, "from_the_nearest_N_site_A": 0.06, "Bader_charge_e": -1.39}, "emptiest_N_site_before_it_was_emptied": {"height_A": 1.36, "neighbours_A": {"Ta": [2.06, 2.11, 2.11, 2.16, 2.16]}, "next_atom_beyond_those_A": 2.54, "Voronoi_volume_A3": 10.1}, "nearest_atom_to_that_site_now_A": 1.98, "O_to_that_A": 2.48, "over_the_lowest_form_eV": {"r²SCAN": 1.39}}, {"form": "E", "O": {"height_A": 1.35, "neighbours_A": {"Ta": [2.1, 2.14, 2.14, 2.2, 2.21]}, "next_atom_beyond_those_A": 2.61, "Voronoi_volume_A3": 10.9, "from_the_nearest_N_site_A": 0.05, "Bader_charge_e": -1.37}, "emptiest_N_site_before_it_was_emptied": {"height_A": 2.26, "neighbours_A": {"Ta": [2.0, 2.12, 2.12, 2.14, 2.14]}, "next_atom_beyond_those_A": 2.54, "Voronoi_volume_A3": 10.5}, "nearest_atom_to_that_site_now_A": 1.94, "O_to_that_A": 2.5, "over_the_lowest_form_eV": {"r²SCAN": 1.63}}, {"form": "F", "O": {"height_A": 0.47, "neighbours_A": {"Ta": [1.91, 2.07, 2.07, 2.28], "N": [2.34]}, "next_atom_beyond_those_A": 2.82, "Voronoi_volume_A3": 13.0, "from_the_nearest_N_site_A": 2.16, "Bader_charge_e": -1.36}, "emptiest_N_site_before_it_was_emptied": {"height_A": 0.99, "neighbours_A": {"Ta": [2.08, 2.08, 2.18, 2.18, 2.24]}, "next_atom_beyond_those_A": 2.6, "Voronoi_volume_A3": 10.3}, "nearest_atom_to_that_site_now_A": 2.09, "O_to_that_A": 3.87, "over_the_lowest_form_eV": {"r²SCAN": 1.78}}], "main_hops": [{"hop": 1, "between_forms": ["F", "B"], "atoms_that_move_A": [["O", 1.58]], "O_at_the_top": {"height_A": 0.68, "neighbours_A": {"Ta": [2.0, 2.05, 2.15]}, "next_atom_beyond_those_A": 2.41, "Voronoi_volume_A3": 13.2, "Bader_charge_e": -1.34}, "top_over_its_two_ends_eV": {"r²SCAN": [0.43, 1.7]}, "top_over_the_lowest_form_eV": {"r²SCAN": 2.21}}, {"hop": 2, "between_forms": ["C", "C"], "atoms_that_move_A": [["N", 2.87]], "N_at_the_top": {"height_A": 0.9, "neighbours_A": {"Ta": [1.93, 2.01, 2.02, 2.2]}, "next_atom_beyond_those_A": 2.73, "Voronoi_volume_A3": 12.0, "Bader_charge_e": -1.73}, "top_over_its_two_ends_eV": {"r²SCAN": [2.6, 2.6]}, "top_over_the_lowest_form_eV": {"r²SCAN": 3.95}}, {"hop": 3, "between_forms": ["B", "C"], "atoms_that_move_A": [["N", 2.45]], "N_at_the_top": {"height_A": 1.2, "neighbours_A": {"Ta": [1.93, 1.96]}, "next_atom_beyond_those_A": 2.36, "Voronoi_volume_A3": 12.1, "Bader_charge_e": -1.65}, "top_over_its_two_ends_eV": {"r²SCAN": [3.45, 2.61]}, "top_over_the_lowest_form_eV": {"r²SCAN": 3.96}}, {"hop": 4, "between_forms": ["one that isn't listed", "one that isn't listed"], "atoms_that_move_A": [["N", 2.39]], "N_at_the_top": {"height_A": 2.08, "neighbours_A": {"Ta": [2.08, 2.1, 2.34, 2.36, 2.38, 2.41], "N": [2.31]}, "next_atom_beyond_those_A": 3.07, "Voronoi_volume_A3": 11.4, "Bader_charge_e": -1.7}, "top_over_the_lowest_form_eV": {"r²SCAN": 5.14}}, {"hop": 5, "between_forms": ["E", "D"], "atoms_that_move_A": [["O", 2.44]], "O_at_the_top": {"height_A": 2.15, "neighbours_A": {"Ta": [1.93, 2.02, 2.17, 2.32], "N": [2.3]}, "next_atom_beyond_those_A": 2.66, "Voronoi_volume_A3": 11.2, "Bader_charge_e": -1.32}, "top_over_its_two_ends_eV": {"r²SCAN": [3.53, 3.77]}, "top_over_the_lowest_form_eV": {"r²SCAN": 5.16}}], "lowest_route_along_[0001]": {"hops_in_a_repeat": 5, "repeat_A": {"[0001]": 2.88, "[4-510]": 0.0}, "highest_hop": 3, "migration_barrier_eV": {"r²SCAN": 3.96, "PBEsol": 3.7, "RPBE": 3.58}}, "lowest_route_along_[4-510]": {"hops_in_a_repeat": 22, "repeat_A": {"[0001]": 0.0, "[4-510]": 7.77}, "highest_hop": 5, "migration_barrier_eV": {"r²SCAN": 5.16, "PBEsol": 4.8, "RPBE": 4.69}}}], "result": {"in the perfect crystal": {"migration_barrier_eV": {"r²SCAN": 4.07, "PBEsol": 3.66, "RPBE": 3.52}}, "along [0001]": {"migration_barrier_eV": {"r²SCAN": 3.96, "PBEsol": 3.7, "RPBE": 3.58}}, "along [4-510]": {"migration_barrier_eV": {"r²SCAN": 5.16, "PBEsol": 4.8, "RPBE": 4.69}}, "segregation_energy_eV_negative_if_bound": {"r²SCAN": -4.38, "PBEsol": -4.18, "RPBE": -3.96}, "easiest_top_over_the_lowest_state_in_the_perfect_crystal_eV": {"r²SCAN": -0.43, "PBEsol": -0.47, "RPBE": -0.38}, "easiest_direction_less_the_perfect_crystal_eV": {"r²SCAN": -0.11, "PBEsol": 0.04, "RPBE": 0.06}, "agreement": "The methods disagree on the sign. In r²SCAN the migration barrier is lower along the boundary. In RPBE the migration barrier is higher along the boundary. In PBEsol the difference is within 0.05 eV of zero. They span 0.17 eV, or 155% of the largest.", "with_the_segregation_energy_counted": {"about": "That difference plus the segregation energy is the change in the activation energy of the flux that this defect carries, while it's dilute and in equilibrium with the perfect crystal. A strongly bound one soon fills its sites, and then gains less. Another defect may carry more.", "easiest_direction_less_the_perfect_crystal_eV": {"r²SCAN": -4.5, "PBEsol": -4.14, "RPBE": -3.9}, "agreement": "The methods agree on the sign. In r²SCAN, PBEsol and RPBE that flux has a lower activation energy along the boundary. They span 0.60 eV, or 13% of the largest."}, "log10_rates": {"about": "The common logarithm of (kT/h) exp(−E/kT), per second, with that migration barrier as E. The prefactor is assumed, and entropies and correlation are left out, so it may be off by a few powers of ten. It's for a defect that is already there.", "at_100_C": {"easiest direction": {"r²SCAN": -40.6, "PBEsol": -37.1, "RPBE": -35.5, "spread": 5.1}, "perfect crystal": {"r²SCAN": -42.1, "PBEsol": -36.5, "RPBE": -34.7, "spread": 7.4}}, "at_400_C": {"easiest direction": {"r²SCAN": -16.5, "PBEsol": -14.6, "RPBE": -13.7, "spread": 2.8}, "perfect crystal": {"r²SCAN": -17.3, "PBEsol": -14.3, "RPBE": -13.2, "spread": 4.1}}}}, "structures": {"of": "O in place of N, with one N vacancy, at the boundary, relaxed in r²SCAN", "cell_A": [[5.7695, 7.7693, 0.0], [-5.7695, 7.7693, 0.0], [0.0, 0.0, 26.0802]], "boundary_at_z_A": 13.04, "symbols": "Ta Ta Ta Ta Ta Ta Ta Ta Ta Ta Ta Ta Ta Ta Ta Ta N N N N N N N N N N N N Ta Ta Ta Ta Ta Ta Ta Ta Ta Ta Ta Ta Ta Ta Ta Ta Ta Ta Ta Ta Ta Ta Ta Ta Ta Ta Ta Ta Ta Ta Ta Ta Ta Ta Ta Ta Ta Ta Ta Ta Ta Ta Ta Ta Ta Ta Ta Ta Ta Ta Ta Ta Ta Ta Ta Ta Ta Ta Ta Ta Ta Ta Ta Ta Ta Ta Ta Ta Ta Ta Ta Ta Ta Ta Ta Ta Ta Ta Ta Ta Ta Ta Ta Ta Ta Ta Ta Ta N N N N N N N N N N N N N N N N N N N N N N N N N N N N N N N N N N N N N N N N N N N N N N N N N N N N N N N N N N N N N N N N N N N N N N N N N N N N N N N N N N N N N N N N N N O", "lowest_form_A": [[-1.44, 10.6, 0.33], [-1.44, 14.56, 1.42], [-1.44, 12.93, 24.48], [-2.88, 7.93, 25.13], [1.44, 2.83, 0.33], [1.44, 6.79, 1.42], [1.44, 5.16, 24.48], [0.0, 0.16, 25.13], [1.44, 10.6, 0.33], [1.44, 14.56, 1.42], [1.44, 12.93, 24.48], [0.0, 7.93, 25.13], [4.33, 10.6, 0.33], [4.33, 14.56, 1.42], [4.33, 12.93, 24.48], [2.88, 7.93, 25.13], [-1.44, 12.62, 1.13], [-1.44, 9.42, 24.72], [-2.88, 11.55, 25.09], [1.44, 4.85, 1.13], [1.44, 1.65, 24.72], [0.0, 3.78, 25.09], [1.44, 12.62, 1.13], [1.44, 9.42, 24.72], [0.0, 11.55, 25.09], [4.33, 12.62, 1.13], [4.33, 9.42, 24.72], [2.88, 11.55, 25.09], [-2.88, 11.97, 2.55], [-2.88, 9.24, 3.49], [-2.88, 14.26, 4.43], [-2.88, 11.47, 5.44], [-2.88, 8.7, 6.39], [-2.88, 13.69, 7.34], [-2.89, 10.92, 8.36], [-2.89, 8.14, 9.26], [-2.89, 13.14, 10.24], [-1.43, 10.33, 11.46], [-2.89, 15.37, 12.1], [-1.43, 12.73, 13.4], [-1.45, 8.76, 14.46], [-2.89, 11.34, 15.56], [-2.88, 14.08, 16.52], [-2.88, 9.05, 17.45], [-2.88, 11.83, 18.46], [-2.88, 14.61, 19.41], [-2.88, 9.61, 20.37], [-2.88, 12.38, 21.37], [-2.88, 15.16, 22.3], [-2.88, 10.19, 23.31], [0.0, 4.2, 2.55], [0.0, 1.47, 3.49], [0.0, 6.49, 4.43], [0.0, 3.7, 5.44], [0.0, 0.93, 6.39], [-0.0, 5.92, 7.34], [0.0, 3.15, 8.36], [-0.0, 0.37, 9.26], [0.0, 5.36, 10.25], [1.42, 2.55, 11.48], [0.0, 7.61, 12.1], [1.43, 4.99, 13.4], [1.44, 1.01, 14.45], [0.0, 3.56, 15.56], [-0.0, 6.31, 16.52], [0.0, 1.28, 17.45], [0.0, 4.06, 18.46], [0.0, 6.84, 19.41], [0.0, 1.84, 20.37], [0.0, 4.61, 21.37], [0.0, 7.39, 22.3], [0.0, 2.42, 23.31], [0.0, 11.97, 2.55], [0.0, 9.24, 3.49], [0.0, 14.26, 4.43], [-0.0, 11.47, 5.44], [-0.0, 8.7, 6.39], [0.0, 13.69, 7.35], [-0.01, 10.92, 8.35], [0.0, 8.15, 9.27], [-0.0, 13.1, 10.28], [1.44, 10.37, 11.45], [-0.0, 15.36, 12.11], [1.44, 12.7, 13.37], [1.44, 8.75, 14.46], [0.0, 11.34, 15.57], [0.0, 14.07, 16.52], [0.0, 9.05, 17.46], [0.0, 11.83, 18.46], [0.0, 14.61, 19.41], [0.0, 9.61, 20.37], [0.0, 12.38, 21.37], [0.0, 15.16, 22.3], [0.0, 10.19, 23.31], [2.88, 11.97, 2.55], [2.88, 9.24, 3.49], [2.88, 14.26, 4.43], [2.88, 11.47, 5.44], [2.88, 8.7, 6.39], [2.88, 13.69, 7.35], [2.89, 10.93, 8.35], [2.89, 8.15, 9.27], [2.89, 13.1, 10.29], [4.34, 10.34, 11.46], [2.89, 15.36, 12.1], [4.32, 12.73, 13.38], [4.33, 8.76, 14.45], [2.89, 11.33, 15.57], [2.88, 14.07, 16.52], [2.88, 9.05, 17.46], [2.88, 11.83, 18.46], [2.88, 14.61, 19.41], [2.88, 9.61, 20.37], [2.88, 12.38, 21.37], [2.88, 15.16, 22.3], [2.88, 10.19, 23.31], [-1.44, 10.38, 2.4], [-1.44, 15.42, 3.29], [-1.44, 12.59, 4.16], [-1.44, 9.8, 5.11], [-1.44, 14.8, 6.06], [-1.44, 12.02, 7.04], [-1.45, 9.26, 8.0], [-1.45, 14.24, 8.93], [-1.46, 11.58, 9.79], [-1.44, 8.47, 10.78], [-1.46, 13.87, 11.68], [-1.45, 10.7, 14.12], [-1.44, 12.93, 15.44], [-1.44, 7.89, 16.32], [-1.44, 10.72, 17.18], [-1.44, 13.51, 18.14], [-1.44, 8.51, 19.08], [-1.44, 11.28, 20.06], [-1.44, 14.04, 21.02], [-1.44, 9.06, 21.96], [-1.44, 11.73, 22.8], [-1.44, 14.82, 23.81], [1.44, 2.61, 2.4], [1.44, 7.65, 3.29], [1.44, 4.82, 4.16], [1.44, 2.03, 5.11], [1.44, 7.03, 6.06], [1.44, 4.25, 7.04], [1.44, 1.49, 8.0], [1.45, 6.47, 8.93], [1.43, 3.81, 9.83], [1.44, 0.7, 10.79], [1.43, 6.08, 11.68], [1.42, 2.96, 14.04], [1.44, 5.17, 15.44], [1.44, 0.13, 16.31], [1.44, 2.94, 17.17], [1.44, 5.74, 18.14], [1.44, 0.74, 19.08], [1.44, 3.51, 20.05], [1.44, 6.27, 21.02], [1.44, 1.3, 21.96], [1.44, 3.96, 22.8], [1.44, 7.05, 23.81], [1.44, 10.38, 2.4], [1.44, 15.42, 3.29], [1.44, 12.59, 4.16], [1.44, 9.8, 5.11], [1.44, 14.8, 6.06], [1.44, 12.02, 7.03], [1.44, 9.27, 8.0], [1.44, 14.24, 8.94], [1.44, 11.57, 9.77], [1.45, 8.48, 10.78], [1.44, 13.88, 11.69], [-0.01, 11.75, 12.05], [1.45, 10.68, 14.15], [1.45, 12.92, 15.44], [1.44, 7.89, 16.33], [1.44, 10.71, 17.18], [1.44, 13.51, 18.13], [1.44, 8.51, 19.08], [1.44, 11.28, 20.06], [1.44, 14.04, 21.02], [1.44, 9.06, 21.96], [1.44, 11.73, 22.8], [1.44, 14.82, 23.81], [4.33, 10.38, 2.4], [4.33, 15.42, 3.29], [4.33, 12.59, 4.16], [4.33, 9.8, 5.11], [4.33, 14.8, 6.06], [4.33, 12.02, 7.04], [4.33, 9.26, 8.0], [4.32, 14.24, 8.93], [4.36, 11.58, 9.81], [4.33, 8.47, 10.79], [4.36, 13.86, 11.69], [2.9, 11.75, 12.05], [4.35, 10.71, 14.08], [4.32, 12.93, 15.44], [4.33, 7.89, 16.32], [4.33, 10.71, 17.18], [4.33, 13.51, 18.14], [4.33, 8.51, 19.08], [4.33, 11.28, 20.05], [4.33, 14.04, 21.02], [4.33, 9.06, 21.96], [4.33, 11.73, 22.8], [4.33, 14.82, 23.81], [-2.9, 11.78, 12.03]], "top_of_the_easiest_route_A": [[-1.44, 10.6, 0.33], [-1.44, 14.56, 1.42], [-1.44, 12.93, 24.48], [-2.88, 7.93, 25.13], [1.44, 2.83, 0.33], [1.44, 6.79, 1.42], [1.44, 5.16, 24.48], [0.0, 0.16, 25.13], [1.44, 10.6, 0.33], [1.44, 14.56, 1.42], [1.44, 12.93, 24.48], [0.0, 7.93, 25.13], [4.33, 10.6, 0.33], [4.33, 14.56, 1.42], [4.33, 12.93, 24.48], [2.88, 7.93, 25.13], [-1.44, 12.62, 1.13], [-1.44, 9.42, 24.72], [-2.88, 11.55, 25.09], [1.44, 4.85, 1.13], [1.44, 1.65, 24.72], [0.0, 3.78, 25.09], [1.44, 12.62, 1.13], [1.44, 9.42, 24.72], [0.0, 11.55, 25.09], [4.33, 12.62, 1.13], [4.33, 9.42, 24.72], [2.88, 11.55, 25.09], [-2.89, 11.97, 2.55], [-2.9, 9.23, 3.48], [-2.9, 14.25, 4.43], [-2.9, 11.47, 5.43], [-2.91, 8.69, 6.38], [-2.91, 13.69, 7.32], [-2.91, 10.9, 8.32], [-2.9, 8.14, 9.26], [-2.98, 13.08, 10.15], [-1.43, 10.47, 11.59], [-2.9, 15.32, 12.1], [-1.29, 13.13, 13.56], [-1.43, 8.86, 14.43], [-2.85, 11.37, 15.52], [-2.86, 14.09, 16.55], [-2.86, 9.07, 17.44], [-2.86, 11.83, 18.46], [-2.87, 14.62, 19.42], [-2.87, 9.61, 20.37], [-2.87, 12.38, 21.37], [-2.88, 15.16, 22.3], [-2.88, 10.19, 23.31], [-0.01, 4.2, 2.55], [-0.01, 1.46, 3.49], [-0.02, 6.48, 4.43], [-0.02, 3.7, 5.44], [-0.02, 0.92, 6.39], [-0.03, 5.92, 7.34], [-0.03, 3.14, 8.35], [-0.02, 0.34, 9.27], [-0.04, 5.34, 10.28], [1.38, 2.56, 11.51], [-0.01, 7.63, 12.1], [1.47, 4.99, 13.35], [1.46, 1.0, 14.44], [0.04, 3.58, 15.55], [0.03, 6.31, 16.5], [0.03, 1.29, 17.46], [0.02, 4.07, 18.46], [0.02, 6.85, 19.41], [0.02, 1.85, 20.37], [0.01, 4.62, 21.37], [0.01, 7.39, 22.3], [0.01, 2.42, 23.31], [-0.01, 11.97, 2.55], [-0.01, 9.23, 3.48], [-0.02, 14.25, 4.44], [-0.02, 11.47, 5.44], [-0.02, 8.69, 6.38], [-0.03, 13.68, 7.36], [-0.03, 10.92, 8.35], [-0.03, 8.16, 9.26], [-0.05, 13.08, 10.35], [1.44, 10.36, 11.49], [0.02, 15.47, 12.12], [1.52, 12.74, 13.4], [1.48, 8.77, 14.44], [0.03, 11.35, 15.56], [0.04, 14.08, 16.57], [0.02, 9.06, 17.45], [0.02, 11.83, 18.47], [0.02, 14.62, 19.43], [0.02, 9.61, 20.37], [0.01, 12.38, 21.37], [0.01, 15.16, 22.3], [0.01, 10.19, 23.31], [2.88, 11.97, 2.55], [2.87, 9.23, 3.49], [2.87, 14.25, 4.43], [2.86, 11.47, 5.44], [2.86, 8.69, 6.39], [2.86, 13.69, 7.36], [2.85, 10.93, 8.36], [2.86, 8.13, 9.27], [2.84, 13.12, 10.3], [4.3, 10.35, 11.44], [2.9, 15.41, 12.08], [4.35, 12.7, 13.37], [4.34, 8.73, 14.46], [2.92, 11.33, 15.57], [2.92, 14.08, 16.52], [2.91, 9.06, 17.46], [2.91, 11.84, 18.47], [2.91, 14.62, 19.41], [2.9, 9.62, 20.38], [2.9, 12.39, 21.37], [2.9, 15.16, 22.3], [2.89, 10.19, 23.31], [-1.45, 10.38, 2.4], [-1.45, 15.41, 3.29], [-1.46, 12.59, 4.15], [-1.46, 9.79, 5.1], [-1.46, 14.79, 6.06], [-1.46, 12.02, 7.02], [-1.46, 9.26, 7.98], [-1.48, 14.2, 8.96], [-1.45, 11.51, 9.78], [-1.46, 8.6, 10.8], [-1.39, 10.85, 13.98], [-1.42, 12.92, 15.57], [-1.42, 7.92, 16.28], [-1.42, 10.72, 17.16], [-1.42, 13.52, 18.17], [-1.42, 8.52, 19.07], [-1.42, 11.28, 20.06], [-1.43, 14.05, 21.03], [-1.43, 9.07, 21.96], [-1.44, 11.73, 22.8], [-1.44, 14.82, 23.82], [1.43, 2.6, 2.4], [1.43, 7.65, 3.29], [1.43, 4.82, 4.15], [1.42, 2.02, 5.11], [1.42, 7.02, 6.05], [1.41, 4.24, 7.02], [1.41, 1.48, 7.99], [1.38, 6.48, 8.91], [1.42, 3.78, 9.79], [1.44, 0.72, 10.75], [1.4, 6.12, 11.66], [-0.0, 3.99, 12.05], [1.51, 2.96, 14.04], [1.48, 5.17, 15.43], [1.48, 0.13, 16.34], [1.48, 2.96, 17.16], [1.46, 5.75, 18.14], [1.47, 0.75, 19.08], [1.46, 3.52, 20.05], [1.46, 6.28, 21.02], [1.46, 1.3, 21.97], [1.45, 3.96, 22.8], [1.45, 7.05, 23.81], [1.44, 10.38, 2.4], [1.43, 15.41, 3.29], [1.43, 12.59, 4.16], [1.42, 9.79, 5.11], [1.42, 14.79, 6.06], [1.42, 12.02, 7.04], [1.42, 9.26, 8.0], [1.41, 14.22, 8.96], [1.38, 11.58, 9.83], [1.41, 8.49, 10.78], [1.42, 13.92, 11.74], [-2.05, 12.73, 11.84], [1.44, 10.72, 14.08], [1.5, 12.91, 15.48], [1.46, 7.9, 16.31], [1.47, 10.72, 17.18], [1.47, 13.52, 18.15], [1.46, 8.51, 19.08], [1.46, 11.28, 20.06], [1.46, 14.05, 21.02], [1.45, 9.07, 21.96], [1.45, 11.73, 22.8], [1.45, 14.82, 23.82], [4.32, 10.37, 2.4], [4.31, 15.41, 3.29], [4.31, 12.59, 4.16], [4.31, 9.79, 5.11], [4.3, 14.79, 6.06], [4.3, 12.02, 7.04], [4.3, 9.25, 8.01], [4.3, 14.24, 8.94], [4.29, 11.57, 9.78], [4.3, 8.42, 10.81], [4.32, 13.92, 11.69], [2.88, 11.76, 12.06], [4.35, 10.68, 14.15], [4.36, 12.93, 15.43], [4.36, 7.89, 16.36], [4.36, 10.72, 17.18], [4.35, 13.52, 18.13], [4.35, 8.52, 19.09], [4.35, 11.29, 20.06], [4.34, 14.05, 21.02], [4.34, 9.07, 21.97], [4.34, 11.73, 22.8], [4.33, 14.82, 23.81], [0.05, 14.74, 14.18]]}, "run_times": ["search for forms and paths on the learned potential PET-MAD, 2 runs (207 atoms): 55 to 11,679 s each on 16 vCPUs (AMD EPYC).", "r²SCAN relaxations of forms, paths and saddles in the DFT code, 82 runs (207 atoms): 196 to 7,231 s each on 16 vCPUs (AMD EPYC, AMD EPYC 9755, Intel Xeon, Intel Xeon 6975P-C, Intel Xeon Platinum 8488C).", "search for forms and paths on the learned potential PET-MAD, 12 runs (127 to 207 atoms): 3 to 2,146 s each on 8 vCPUs (AMD EPYC, Intel Xeon).", "r²SCAN single point, with a search for lower electronic states, in the DFT code, 19 runs (127 to 432 atoms): 46 to 244 s each on one H100.", "PBEsol stresses of the perfect crystal, for its lattice, in the DFT code (2 atoms): 7 s on 16 vCPUs (AMD EPYC).", "PBEsol single point, with a search for lower electronic states, in the DFT code, 8 runs (127 to 207 atoms): 30 to 48 s each on one H100.", "RPBE stresses of the perfect crystal, for its lattice, in the DFT code (2 atoms): 10 s on 16 vCPUs (AMD EPYC).", "RPBE single point, with a search for lower electronic states, in the DFT code, 8 runs (127 to 207 atoms): 24 to 58 s each on one H100.", "r²SCAN single point, with a search for lower electronic states, in the DFT code, 2 runs (128 to 208 atoms): 2,145 to 2,384 s each on 16 vCPUs (Intel Xeon).", "PBEsol single point, with a search for lower electronic states, in the DFT code, 2 runs (128 to 208 atoms): 1,396 to 1,589 s each on 16 vCPUs (AMD EPYC, Intel Xeon).", "RPBE single point, with a search for lower electronic states, in the DFT code, 2 runs (128 to 208 atoms): 1,427 to 1,585 s each on 16 vCPUs (Intel Xeon).", "r²SCAN relaxations of forms, paths and saddles in the DFT code, 10 runs (127 atoms): 647 to 3,952 s each on 8 vCPUs (AMD EPYC, Intel Xeon).", "r²SCAN relaxation (127 atoms): 221 s on 8 vCPUs (AMD EPYC).", "r²SCAN relaxation (431 atoms): 41 s on one H100."]}